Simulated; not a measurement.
{"formula": "CaCm2S4", "space_group": "I-42d", "property": "effective masses", "method": {"name": "r²SCAN without spin–orbit coupling or phonons, as the bare bands' conductivity masses, averaged over each edge's carriers at 300 K", "program": "The DFT code and BoltzTraP2 26.3.1", "known_error": "We have no test on magnets or on f bands, whose masses depend strongly on the functional."}, "notes": ["A carrier's mass is the harmonic mean over directions.", "The distance to the next band is the least at one k-point, among the states within 0.1 eV of the edge.", "The moments are held in their order, which a real crystal may have lost at 300 K. Another order, even of nearly the same energy, can halve or double a heavy mass.", "In reality an actinide's 5f bands are much changed by spin–orbit coupling and by correlation, which are left out, so the figures for any edge that is made of them are only a rough guide.", "The remaining notes are on the crystal's structure and ground state.", "Nearly all the compounds of Cm from which the hull is built are copies of like elements' compounds, so a missing competing phase is likelier than usual.", "The gap in r²SCAN is typically 20 to 30% too narrow, by our tests.", "r²SCAN can choose the wrong magnetic order, or give one to a crystal that really has none."], "structure": {"cell": {"a": 8.488, "c": 8.522}, "sites": [["Ca", "4a", 0, 0, 0], ["Cm", "8d", 0.3706, 0.25, 0.125], ["S", "16e", 0.0718, 0.1798, 0.3078]], "relaxed_in": "r²SCAN", "starting_structure": "a guess, made by putting other elements into another crystal's structure, with its cell estimated from like compounds, by learned potentials and a fit to DFT's volumes"}, "values": {"electron_mass_mₑ": 1.1, "electron_masses_by_direction_mₑ": {"in the ab plane": 0.99, "along c": 1.2}, "electron_density_of_states_mass_mₑ": 0.98, "effective_density_of_conduction_states_at_300_K_per_cm3": 2.4e+19, "conduction_bottom_at": "Γ", "distance_to_the_next_conduction_band_of_its_spin_eV": 0.12, "hole_mass_mₑ": 0.6, "hole_masses_by_direction_mₑ": {"in the ab plane": 0.43, "along c": 2.9}, "hole_density_of_states_mass_mₑ": 1.2, "effective_density_of_valence_states_at_300_K_per_cm3": 3.2e+19, "valence_top_at": "Γ", "distance_to_the_next_valence_band_of_its_spin_eV": 0.17}, "ground_state": {"method": "r²SCAN", "program": "dft", "energy_above_hull_meV_per_atom": 18, "magnetic_order": "antiferromagnetic"}, "run_times": {"this_property": ["r²SCAN single point with band energies, 6 runs (14 atoms, 5×5×5 k-mesh, spin-polarised): from 79 s (bands at 38 k-points) to 5.5 min (bands at 320 k-points) on 16 vCPUs (Intel Xeon), summing to 24 min.", "BoltzTraP2, band interpolation and Boltzmann transport (14 atoms, 18 bands, 713 irreducible k-points): 23 s on 4 vCPUs (AMD EPYC).", "Together these used 6.3 vCPU-hours."]}}